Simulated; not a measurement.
{"material": "R-3m Bi₂GeTe₄(0001) on P6₃/mmc WSe₂(0001)", "family": "junctions of semiconductors and insulators", "design": {"substrate": "WSe2", "film": "Bi2GeTe4", "fit": 1}, "method": "One abrupt interface between two stoichiometric slabs in vacuum, at 0 K, with the film strained to the substrate. Indices are on the axes of each space group's standard setting. Each crystal was relaxed beforehand in r²SCAN+rVV10 in VASP. The learned potential PET-MAD ranked its faces and endings, and with D3 chose the arrangement, and but for magnetic metals and some other magnets set the film's thinning and inner displacements and each slab's far face, which DFT holds as they are. r²SCAN+rVV10 in our DFT code (PAW, 480 eV, dipole correction) relaxed up to 6 Å on each side of the interface, and the same atoms of each slab alone, for up to three pairs of endings. The values are those of the pair with the highest work of separation less the cost of its two cuts, which is the potential's less what the bare slabs gain in DFT. Band edges are those of the unstrained bulk crystals in HSE06, plus any spin–orbit shift, lined up by the atoms' potentials in each slab's middle, and followed to the interface along any field there. The spin–orbit shifts of Bi₂GeTe₄ are HSE06's own, on that build. They're how far the whole zone's edges move, against the mean potential, when the coupling is turned on. The spin–orbit shifts of WSe₂ are from r²SCAN in VASP.", "check_against_measurements": {"summary": "The valence offsets were compared with published measurements on 103 pairs, whatever face was measured, and the conduction offsets on 40, many of them derived from measured gaps. They were 0.91 and 0.93 eV off (root mean square). Half of the valence offsets were within 0.38 eV, but 19 missed by over 1 eV, and the worst by 3.9 eV. Sorted afterwards, those with a face that is said to be made neutral by a partly filled plane, or with a warning of a field, did no better than predicting no change, and those with a gap of over 6 eV were about 1.2 eV off. The work and the dipole are unchecked. About a fifth of the library was added after this comparison: most of its magnets, ordered alloys and semimetals, every crystal of over 24 atoms, and those with Pr, Nd or a noble gas.", "properties": {"valence offset": {"bar": "missed, with a mean error in a change of 0.92 eV, against a bar of 0.35 and 1.76 for predicting no change", "least_change_taken_as_resolved": "0.95 eV"}, "conduction offset": {"bar": "missed, with a mean error in a change of 0.70 eV, against a bar of 0.35 and 1.42 for predicting no change", "least_change_taken_as_resolved": "0.95 eV"}}}, "known_limit": "Our DFT code often warns that a k-mesh, which is shifted off Γ, lacks the crystal's symmetry. For 107 bulk crystals with that warning, the HSE06 gaps were within 0.1 eV of VASP's. Its effect on the slabs is untested.", "warnings": ["Nothing tests how far the two crystals would react in time, or whether this interface could be grown. Other faces, endings or oxygen contents can give very different values."], "caution": "Some of these results are doubtful; see the notes after them.", "substrate": {"formula": "WSe2", "space_group": "P6_3/mmc", "lattice_lengths_A": [3.299, 3.299, 13.083], "face": "(0001)", "cells_in_the_ending": 1, "outer_planes_before_relaxing": "Se, W at 1.7 Å", "on_the_relaxed_bare_face": "each element's outermost atom lies at a depth of 0.0 Å for Se and 1.7 Å for W", "hse06_gap_eV": 1.4, "r2scan_rvv10_gap_without_spin_orbit_coupling_eV": 1.12, "spin_orbit_coupling_included": true, "bare_ionisation_energy_eV": 5.12, "bare_electron_affinity_eV": 3.72}, "film": {"formula": "Bi2GeTe4", "space_group": "R-3m", "lattice_lengths_A": [4.333, 4.333, 42.277], "face": "(0001)", "cells_in_the_ending": 1, "outer_planes_before_relaxing": "Te, Bi at 1.7 Å", "on_the_relaxed_bare_face": "each element's outermost atom lies at a depth of 0.0 Å for Te, 1.7 Å for Bi and 5.4 Å for Ge", "note": "The lattice lengths are the unstrained crystal's, and the bare levels the strained film's.", "hse06_gap_eV": 0.11, "r2scan_rvv10_gap_without_spin_orbit_coupling_eV": 0.88, "spin_orbit_coupling_included": true, "bare_ionisation_energy_eV": 5.17, "bare_electron_affinity_eV": 5.06}, "fit": "4 cells of Bi₂GeTe₄(0001) on 7 of WSe₂(0001), with [2-1-10] along [5-4-10], in 66.0 Å² and 140 atoms; the film is strained by +0.7% and +0.7% in the plane and −0.1% along its normal", "values": {"valence_offset_eV": -0.04, "conduction_offset_eV": -1.32, "work_of_separation_J_per_m2": 0.27, "shortest_distance_across_A": 3.7, "interface_dipole_eV": 0.02, "alignment": "between types I and II, as the two valence edges are nearly level"}, "standard_errors": {}, "definitions": {"valence_offset_eV": "The film's valence edge less the substrate's.", "conduction_offset_eV": "The film's conduction edge less the substrate's.", "work_of_separation_J_per_m2": "The energy to part the interface into two relaxed slabs, with the film still strained.", "shortest_distance_across_A": "The shortest distance between an atom of the substrate and one of the film.", "interface_dipole_eV": "How far joining raises the film's levels against the substrate's, from where a common vacuum level puts them."}, "search": ["the learned potential PET-MAD, with D3's dispersion, relaxed 32 placings, and has a work of separation of 0.29 J/m² for this one", "WSe₂ ends, before relaxing and in one cell of its face, in Se, W at 1.7 Å", "Bi₂GeTe₄ ends, before relaxing and in one cell of its face, in Te, Bi at 1.7 Å"], "other_endings": [], "bonding": "shortest distance across 3.70 Å (Te–Se, the film's atom first); contacts within 1.17 times their covalent radii and 0.7 Å of both atoms' shortest: none", "structure": {"cell_A": [[-1.65, 8.572, 0.0], [-6.599, -5.715, 0.0], [0.0, 0.0, 64.8]], "symbols": "Se W Se Se W Se Se W Se Se W Se Se W Se Se W Se Se W Se Se W Se Se W Se Se W Se Se W Se Se W Se Se W Se Se W Se Se W Se Se W Se Se W Se Se W Se Se W Se Se W Se Se W Se Se W Se Se W Se Se W Se Se W Se Se W Se Se W Se Se W Se Te Bi Te Ge Te Bi Te Te Bi Te Ge Te Bi Te Te Bi Te Ge Te Bi Te Te Bi Te Ge Te Bi Te Te Bi Te Ge Te Bi Te Te Bi Te Ge Te Bi Te Te Bi Te Ge Te Bi Te Te Bi Te Ge Te Bi Te", "substrate_atoms": 84, "positions_from_the_learned_potential_A": [[-3.29, -1.91, 6.57], [-4.95, -0.96, 8.23], [-3.3, -1.91, 9.89], [-4.95, -0.95, 13.21], [-3.3, -1.9, 14.87], [-4.95, -0.95, 16.54], [-3.3, -1.9, 19.75], [-4.95, -0.95, 21.41], [-3.3, -1.9, 23.08], [-4.97, -0.95, 26.39], [-3.32, -1.91, 28.05], [-4.97, -0.96, 29.72], [-4.94, 0.95, 6.57], [-6.59, 1.9, 8.23], [-4.95, 0.95, 9.89], [-6.6, 1.9, 13.21], [-4.95, 0.95, 14.87], [-6.6, 1.9, 16.54], [-4.95, 0.95, 19.75], [-6.6, 1.9, 21.41], [-4.95, 0.95, 23.08], [-6.61, 1.9, 26.39], [-4.97, 0.95, 28.06], [-6.62, 1.9, 29.72], [-1.64, 0.95, 6.57], [-3.3, 1.9, 8.23], [-1.65, 0.95, 9.89], [-3.3, 1.9, 13.21], [-1.65, 0.95, 14.87], [-3.3, 1.9, 16.54], [-1.65, 0.95, 19.75], [-3.3, 1.9, 21.41], [-1.65, 0.95, 23.08], [-3.32, 1.9, 26.39], [-1.67, 0.95, 28.05], [-3.31, 1.9, 29.72], [-3.29, 3.8, 6.57], [-4.95, 4.76, 8.23], [-3.3, 3.8, 9.89], [-4.95, 4.76, 13.21], [-3.3, 3.81, 14.87], [-4.95, 4.76, 16.54], [-3.3, 3.81, 19.75], [-4.95, 4.76, 21.41], [-3.3, 3.81, 23.08], [-4.97, 4.76, 26.39], [-3.31, 3.81, 28.05], [-4.96, 4.75, 29.71], [-6.59, 3.8, 6.57], [-6.59, -3.82, 8.23], [-6.59, 3.8, 9.89], [-6.6, -3.81, 13.21], [-6.6, 3.81, 14.87], [-6.6, -3.81, 16.54], [-6.6, 3.81, 19.75], [-6.6, -3.81, 21.41], [-6.6, 3.81, 23.08], [-6.61, -3.81, 26.39], [-6.62, 3.81, 28.05], [-6.62, -3.81, 29.72], [-6.59, -1.91, 6.57], [-1.65, 4.76, 8.23], [-6.59, -1.91, 9.89], [-1.65, 4.76, 13.21], [-6.6, -1.9, 14.87], [-1.65, 4.76, 16.54], [-6.6, -1.9, 19.75], [-1.65, 4.76, 21.41], [-6.6, -1.9, 23.08], [-1.66, 4.76, 26.39], [-6.61, -1.91, 28.05], [-1.66, 4.77, 29.71], [-1.64, 6.66, 6.57], [-1.65, -0.96, 8.23], [-1.65, 6.66, 9.89], [-1.65, -0.95, 13.21], [-1.65, 6.67, 14.87], [-1.65, -0.95, 16.54], [-1.65, 6.67, 19.75], [-1.65, -0.95, 21.41], [-1.65, 6.67, 23.08], [-1.67, -0.95, 26.39], [-1.67, 6.67, 28.05], [-1.67, -0.96, 29.71], [-6.6, -3.72, 58.23], [-4.95, 1.04, 56.51], [-2.48, 1.52, 54.41], [-6.6, -3.73, 52.78], [-4.95, 1.04, 51.13], [-2.48, 1.51, 49.05], [-6.6, -3.72, 47.31], [-1.65, 3.89, 44.17], [-2.48, 1.51, 42.44], [-6.6, -3.72, 40.35], [-0.83, -0.39, 38.71], [-2.49, 1.52, 37.08], [-6.6, -3.73, 35.02], [-0.8, -0.37, 33.27], [-4.13, 3.42, 58.23], [-0.83, -0.39, 56.51], [-6.6, 2.94, 54.41], [-4.13, 3.42, 52.78], [-0.83, -0.39, 51.13], [-6.6, 2.94, 49.05], [-4.13, 3.42, 47.31], [-4.13, -3.25, 44.17], [-6.6, 2.94, 42.44], [-4.13, 3.42, 40.35], [-4.95, 1.04, 38.71], [-6.6, 2.93, 37.08], [-4.13, 3.42, 34.99], [-4.95, 1.04, 33.25], [-7.43, 0.56, 58.23], [-4.13, -3.25, 56.51], [-3.3, 5.8, 54.41], [-7.43, 0.56, 52.78], [-4.13, -3.25, 51.13], [-3.3, 5.8, 49.05], [-7.43, 0.56, 47.31], [-0.83, -0.39, 44.17], [-3.3, 5.8, 42.44], [-7.43, 0.56, 40.35], [-1.65, 3.89, 38.71], [-3.3, 5.8, 37.07], [-7.42, 0.56, 34.99], [-1.65, 3.87, 33.28], [-3.3, -0.86, 58.23], [-1.65, 3.9, 56.51], [-5.78, -1.34, 54.41], [-3.3, -0.87, 52.78], [-1.65, 3.9, 51.13], [-5.78, -1.34, 49.05], [-3.3, -0.87, 47.31], [-4.95, 1.04, 44.17], [-5.78, -1.35, 42.44], [-3.3, -0.87, 40.35], [-4.13, -3.25, 38.71], [-5.76, -1.33, 37.08], [-3.3, -0.86, 34.99], [-4.15, -3.23, 33.27]], "relaxed_positions_A": [[-3.29, -1.91, 6.57], [-4.95, -0.96, 8.23], [-3.3, -1.91, 9.89], [-4.95, -0.95, 13.21], [-3.3, -1.9, 14.87], [-4.95, -0.95, 16.54], [-3.3, -1.9, 19.75], [-4.95, -0.95, 21.41], [-3.3, -1.9, 23.08], [-4.97, -0.95, 26.37], [-3.32, -1.91, 28.03], [-4.96, -0.96, 29.71], [-4.94, 0.95, 6.57], [-6.59, 1.9, 8.23], [-4.95, 0.95, 9.89], [-6.6, 1.9, 13.21], [-4.95, 0.95, 14.87], [-6.6, 1.9, 16.54], [-4.95, 0.95, 19.75], [-6.6, 1.9, 21.41], [-4.95, 0.95, 23.08], [-6.61, 1.9, 26.37], [-4.96, 0.95, 28.04], [-6.62, 1.9, 29.71], [-1.64, 0.95, 6.57], [-3.3, 1.9, 8.23], [-1.65, 0.95, 9.89], [-3.3, 1.9, 13.21], [-1.65, 0.95, 14.87], [-3.3, 1.9, 16.54], [-1.65, 0.95, 19.75], [-3.3, 1.9, 21.41], [-1.65, 0.95, 23.08], [-3.31, 1.9, 26.37], [-1.66, 0.95, 28.04], [-3.31, 1.91, 29.71], [-3.29, 3.8, 6.57], [-4.95, 4.76, 8.23], [-3.3, 3.8, 9.89], [-4.95, 4.76, 13.21], [-3.3, 3.81, 14.87], [-4.95, 4.76, 16.54], [-3.3, 3.81, 19.75], [-4.95, 4.76, 21.41], [-3.3, 3.81, 23.08], [-4.96, 4.76, 26.37], [-3.31, 3.8, 28.03], [-4.95, 4.75, 29.69], [-6.59, 3.8, 6.57], [-6.59, -3.82, 8.23], [-6.59, 3.8, 9.89], [-6.6, -3.81, 13.21], [-6.6, 3.81, 14.87], [-6.6, -3.81, 16.54], [-6.6, 3.81, 19.75], [-6.6, -3.81, 21.41], [-6.6, 3.81, 23.08], [-6.61, -3.81, 26.37], [-6.61, 3.81, 28.04], [-6.61, -3.81, 29.71], [-6.59, -1.91, 6.57], [-1.65, 4.76, 8.23], [-6.59, -1.91, 9.89], [-1.65, 4.76, 13.21], [-6.6, -1.9, 14.87], [-1.65, 4.76, 16.54], [-6.6, -1.9, 19.75], [-1.65, 4.76, 21.41], [-6.6, -1.9, 23.08], [-1.66, 4.76, 26.37], [-6.61, -1.91, 28.04], [-1.66, 4.77, 29.69], [-1.64, 6.66, 6.57], [-1.65, -0.96, 8.23], [-1.65, 6.66, 9.89], [-1.65, -0.95, 13.21], [-1.65, 6.67, 14.87], [-1.65, -0.95, 16.54], [-1.65, 6.67, 19.75], [-1.65, -0.95, 21.41], [-1.65, 6.67, 23.08], [-1.67, -0.95, 26.37], [-1.66, 6.67, 28.03], [-1.67, -0.96, 29.69], [-6.6, -3.71, 58.24], [-4.94, 1.05, 56.52], [-2.47, 1.53, 54.42], [-6.59, -3.71, 52.79], [-4.95, 1.05, 51.14], [-2.47, 1.53, 49.05], [-6.6, -3.71, 47.32], [-1.65, 3.91, 44.18], [-2.47, 1.52, 42.44], [-6.6, -3.71, 40.36], [-0.82, -0.38, 38.71], [-2.49, 1.51, 37.07], [-6.59, -3.72, 35.02], [-0.81, -0.38, 33.27], [-4.12, 3.43, 58.24], [-0.82, -0.38, 56.52], [-6.6, 2.96, 54.42], [-4.12, 3.43, 52.79], [-0.82, -0.38, 51.14], [-6.6, 2.95, 49.05], [-4.12, 3.43, 47.32], [-4.12, -3.24, 44.18], [-6.6, 2.95, 42.44], [-4.12, 3.43, 40.36], [-4.95, 1.05, 38.71], [-6.6, 2.93, 37.07], [-4.13, 3.43, 34.98], [-4.95, 1.03, 33.25], [-7.42, 0.58, 58.24], [-4.12, -3.23, 56.52], [-3.3, 5.81, 54.42], [-7.42, 0.57, 52.79], [-4.12, -3.24, 51.14], [-3.3, 5.81, 49.05], [-7.42, 0.57, 47.32], [-0.82, -0.38, 44.18], [-3.3, 5.81, 42.44], [-7.42, 0.57, 40.36], [-1.65, 3.91, 38.71], [-3.3, 5.8, 37.06], [-7.42, 0.57, 34.99], [-1.65, 3.86, 33.27], [-3.3, -0.85, 58.24], [-1.64, 3.91, 56.52], [-5.77, -1.33, 54.42], [-3.3, -0.86, 52.79], [-1.65, 3.91, 51.14], [-5.77, -1.33, 49.05], [-3.3, -0.85, 47.32], [-4.95, 1.05, 44.18], [-5.77, -1.33, 42.44], [-3.3, -0.85, 40.36], [-4.12, -3.24, 38.71], [-5.77, -1.34, 37.07], [-3.3, -0.85, 34.98], [-4.15, -3.24, 33.27]], "largest_force_eV_per_A": 0.011}, "notes_on_the_results": {"warnings": ["Spin–orbit coupling may close or invert Bi₂GeTe₄'s gap, so its edges may be out by a few tenths of an eV.", "The comparison with measurements had no search of the whole zone, and took every spin–orbit shift from r²SCAN, so it doesn't test how the edges of Bi₂GeTe₄ are found here."]}, "run_times": ["structure search with the learned potential PET-MAD and D3 (140 atoms): 127 s on 16 vCPUs (AMD EPYC).", "r²SCAN+rVV10 potentials and edges of a bulk crystal in our DFT code, 2 runs (6 to 7 atoms): 6 to 7 s each on 16 vCPUs (AMD EPYC).", "HSE06 band edges of a bulk crystal in our DFT code, 2 runs (6 to 7 atoms): 14 to 15 s each on 16 vCPUs (AMD EPYC).", "r²SCAN+rVV10 relaxation of a slab in our DFT code, 3 runs (56 to 140 atoms): 46 to 229 s each on 16 vCPUs (AMD EPYC).", "r²SCAN+rVV10 single point of a slab in our DFT code (140 atoms): 222 s on 60 vCPUs (AMD EPYC).", "r²SCAN+rVV10 single point of a slab in our DFT code, 2 runs (56 to 84 atoms): 84 to 105 s each on 16 vCPUs (AMD EPYC, Intel Xeon).", "HSE06 band edges of WSe₂, at listed points and over the zone, in our DFT code (6 atoms): 14 s on 16 vCPUs (AMD EPYC).", "HSE06 band edges of Bi₂GeTe₄, at listed points and over the zone, in our DFT code (7 atoms): 21 s on 16 vCPUs (Intel Xeon).", "HSE06 band edges of Bi₂GeTe₄ over the zone, without and with spin–orbit coupling, each started from r²SCAN, in our DFT code (7 atoms): 93 s on 16 vCPUs (Intel Xeon)."]}